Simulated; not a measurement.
{"material": "Fd-3m LuRh₂(110) on Pnnm FeP₂(010)", "family": "metals on semiconductors and insulators", "design": {"substrate": "FeP2", "film": "LuRh2", "fit": 1}, "method": "One abrupt interface between two stoichiometric slabs in vacuum, at 0 K, with the film strained to the substrate. Indices are on the axes of each space group's standard setting. Each crystal was relaxed beforehand in r²SCAN+rVV10 in VASP. The learned potential PET-MAD ranked its faces and endings, and with D3 chose the arrangement, and but for magnetic metals and some other magnets set the film's thinning and inner displacements and each slab's far face, which DFT holds as they are. r²SCAN+rVV10 in our DFT code (PAW, 480 eV, dipole correction) relaxed up to 6 Å on each side of the interface, and the same atoms of each slab alone, for up to three pairs of endings. The values are those of the pair with the highest work of separation less the cost of its two cuts, which is the potential's less what the bare slabs gain in DFT. Band edges are those of the unstrained bulk crystals in HSE06, plus any spin–orbit shift from r²SCAN in VASP, lined up by the atoms' potentials in each slab's middle, and followed to the interface along any field there.", "check_against_measurements": {"summary": "The barriers were compared with published measurements on 249 pairs, whatever face was measured and with a pair's two barriers related by its measured gap, and were 0.45 eV off for electrons and 0.53 for holes (root mean square), with the largest misses on wide gaps. Their differences between two substrates under one metal beat predicting none, though for electrons only narrowly without the gaps of over 5 eV, but those between two metals on one substrate didn't: they were 0.44 eV off against 0.38, though 70% of those measured at 0.2 eV or more had the right sign. The works were compared with those of 62 pairs, mostly from liquid drops on ceramics or glass and then raised by 28% (the median by which the solid metals' calculated surface energies exceed their liquids' measured surface tensions), and were 0.76 J/m² too high on average, most of all on nitrides, SiC and diamond, and their differences were worse than predicting none (1.04 against 0.54 J/m²). The dipole is unchecked. Where two metals' barriers were calculated to differ by 0.65 eV or more, the measured difference was typically a third of that, so a ranking of metals is the calculation's, and may not hold in real contacts. The 25 electron barriers that were calculated at 0.6 eV or less, with 1.5 eV or more for holes, were 0.5 eV too low on average. About a fifth of the library was added after this comparison: most of its magnets, ordered alloys and semimetals, every crystal of over 24 atoms, and those with Pr, Nd or a noble gas. Eleven electron barriers with those metals, seven of them Cr's, were then 0.77 eV off, or 0.43 without Cr on BN, which was 2.2 eV too low. Three more were stopped unfinished.", "properties": {"electron barrier": {"bar": "missed, with an error in a change of substrate of 0.63 eV, against a bar of 0.40 and 1.31 for predicting no change", "least_change_taken_as_resolved": "0.65 eV"}, "hole barrier": {"bar": "missed, with an error in a change of substrate of 0.80 eV, against a bar of 0.40 and 1.71 for predicting no change", "least_change_taken_as_resolved": "0.8 eV"}}, "failed": {"a barrier's change between two metals on one substrate": "an error of 0.44 eV, against a bar of 0.40 and 0.38 for predicting no change", "work of separation": "an error in a change of 1.04 J/m², against a bar of 0.45 and 0.54 for predicting no change"}}, "known_limit": "Against measurements of liquid metals on crystals with a gap, this method's works of separation did worse than predicting no change. They are those of ideal, clean faces, and can be many times the measured ones, above all on diamond, SiC and nitrides. Where our DFT code holds a lanthanide's 4f shell in the core, it uses pslibrary's PAW files with an added f projector. That projector was set by agreement with VASP, so a repeat in VASP isn't wholly independent.", "warnings": ["The 4f electrons of Lu are held in the core, as for a trivalent atom, by pslibrary's PAW files with an added f projector that was set by agreement with VASP.", "Nothing tests how far the two crystals would react in time, or whether this interface could be grown. Other faces, endings or oxygen contents can give very different values."], "caution": "Some of these results are doubtful; see the notes after them.", "substrate": {"formula": "FeP2", "space_group": "Pnnm", "lattice_lengths_A": [4.918, 5.621, 2.711], "face": "(010)", "cells_in_the_ending": 1, "outer_planes_before_relaxing": "P, Fe at 0.7 Å, P at 1.5 Å, P at 2.8 Å", "on_the_relaxed_bare_face": "each element's outermost atom lies at a depth of 0.0 Å for P and 0.9 Å for Fe", "hse06_gap_eV": 1.61, "r2scan_rvv10_gap_without_spin_orbit_coupling_eV": 0.68, "spin_orbit_coupling_included": false, "bare_ionisation_energy_eV": 6.5, "bare_electron_affinity_eV": 4.88}, "film": {"formula": "LuRh2", "space_group": "Fd-3m", "lattice_lengths_A": [7.389, 7.389, 7.389], "face": "(110)", "cells_in_the_ending": 1, "outer_planes_before_relaxing": "Lu₂Rh₂, Rh₂ at 1.3 Å, Lu₂Rh₂ at 2.6 Å", "on_the_relaxed_bare_face": "each element's outermost atom lies at a depth of 0.0 Å for Lu and 0.1 Å for Rh", "note": "The lattice lengths are the unstrained crystal's, and the bare levels the strained film's.", "bare_work_function_eV": 3.75}, "fit": "2 cells of LuRh₂(110) on 6 of FeP₂(010), with [1-10] along [001], in 80.0 Å² and 204 atoms; the film is strained by +3.8% and −0.2% in the plane and −1.0% along its normal", "values": {"electron_barrier_eV": 0.37, "hole_barrier_eV": 1.24, "work_of_separation_J_per_m2": 3.36, "shortest_distance_across_A": 2.2, "interface_dipole_eV": -1.51}, "standard_errors": {"work_of_separation_J_per_m2": 0.07, "electron_barrier_eV": 0.2, "hole_barrier_eV": 0.2, "interface_dipole_eV": 0.36, "shortest_distance_across_A": 0.03}, "definitions": {"electron_barrier_eV": "The substrate's conduction edge less the Fermi level.", "hole_barrier_eV": "The Fermi level less the substrate's valence edge.", "work_of_separation_J_per_m2": "The energy to part the interface into two relaxed slabs, with the film still strained.", "shortest_distance_across_A": "The shortest distance between an atom of the substrate and one of the film.", "interface_dipole_eV": "How far joining raises the film's levels against the substrate's, from where a common vacuum level puts them.", "standard_errors": "Rough allowances for tied endings, a field in a slab, charge in r²SCAN's bands or a semimetal's gap on the k-mesh. They aren't statistical, and leave out the method's own error."}, "search": ["the learned potential PET-MAD, with D3's dispersion, relaxed 32 placings of 3 pairs of endings, and has a work of separation of 3.67 J/m² for this one", "FeP₂ ends, before relaxing and in one cell of its face, in P, Fe at 0.7 Å, P at 1.5 Å, P at 2.8 Å", "LuRh₂ ends, before relaxing and in one cell of its face, in Lu₂Rh₂, Rh₂ at 1.3 Å, Lu₂Rh₂ at 2.6 Å"], "other_endings": ["in the same DFT with LuRh₂ ending in Rh₂, Lu₂Rh₂ at 1.3 Å, Rh₂ at 2.6 Å, which ranks 0.13 J/m² behind: electron barrier 0.34 eV, hole barrier 1.27 eV, dipole −0.91 eV and work of separation 3.23 J/m², with a bare work function of 4.32 eV for LuRh₂ and Rh–P nearest across (its joined cell's furthest atom, of P, moved 0.85 Å; less sure, for charge in r²SCAN's own bands and states deep in a bare slab's gap)", "in the same DFT with LuRh₂ ending in Rh, Lu₂Rh₂ at 1.3 Å, Rh₂ at 2.6 Å (the cut goes through a plane of Rh₂, and leaves it partly filled, with Rh), which ranks 0.35 J/m² behind: electron barrier 0.34 eV, hole barrier 1.27 eV, dipole −1.10 eV and work of separation 2.98 J/m², with a bare work function of 4.13 eV for LuRh₂ and Rh–P nearest across (its joined cell's furthest atom, of Rh, moved 1.97 Å; less sure, for charge in r²SCAN's own bands, states deep in a bare slab's gap and a rearranged joined cell)", "another pair of endings ties with the first, in this ranking or in the potential's alone, so its values could have come first"], "bonding": "shortest distance across 2.20 Å (Rh–P, the film's atom first); contacts within 1.17 times their covalent radii and 0.7 Å of both atoms' shortest: Rh–P 16.3 per nm² at 2.20–2.60 Å, Lu–P 8.8 per nm² at 2.51–3.23 Å, Rh–Fe 3.8 per nm² at 2.74–2.75 Å, Lu–Fe 7.5 per nm² at 2.86–3.41 Å", "structure": {"cell_A": [[5.422, 0.0, 0.0], [0.0, 14.755, 0.0], [0.0, 0.0, 48.0]], "symbols": "P Fe P P Fe P P Fe P P Fe P P Fe P P Fe P P Fe P P Fe P P Fe P P Fe P P Fe P P Fe P P Fe P P Fe P P Fe P P Fe P P Fe P P Fe P P Fe P P Fe P P Fe P P Fe P P Fe P P Fe P P Fe P P Fe P P Fe P P Fe P P Fe P P Fe P P Fe P P Fe P P Fe P P Fe P P Fe P P Fe P P Fe P P Fe P P Fe P P Fe P P Fe P P Fe P P Fe P P Fe P P Fe P P Fe P P Fe P P Fe P Rh Rh Lu Lu Rh Rh Rh Rh Lu Lu Rh Rh Rh Rh Lu Lu Rh Rh Rh Rh Lu Lu Rh Rh Rh Rh Lu Lu Rh Rh Rh Rh Lu Lu Rh Rh Rh Rh Lu Lu Rh Rh Rh Rh Lu Lu Rh Rh Rh Rh Lu Lu Rh Rh Rh Rh Lu Lu Rh Rh", "substrate_atoms": 144, "positions_from_the_learned_potential_A": [[0.0, 4.11, 6.85], [1.35, 2.54, 7.68], [0.0, 0.9, 8.29], [1.36, 3.31, 9.66], [0.0, 0.01, 10.38], [1.36, 1.61, 11.11], [0.0, 4.08, 12.44], [1.36, 2.46, 13.17], [0.0, 0.84, 13.9], [1.36, 3.3, 15.25], [0.0, 0.0, 15.98], [1.36, 1.62, 16.71], [0.0, 4.08, 18.06], [1.36, 2.46, 18.79], [0.0, 0.84, 19.53], [1.36, 3.3, 20.87], [0.0, 0.0, 21.6], [1.36, 1.62, 22.34], [5.41, 4.08, 23.65], [1.36, 2.48, 24.36], [0.01, 0.86, 25.16], [1.44, 3.49, 26.26], [5.37, 0.1, 27.24], [1.51, 1.8, 27.6], [0.0, 9.02, 6.85], [1.35, 7.46, 7.68], [0.0, 5.82, 8.29], [1.36, 8.23, 9.66], [0.0, 4.92, 10.38], [1.36, 6.52, 11.11], [0.0, 9.0, 12.44], [1.36, 7.38, 13.17], [0.0, 5.76, 13.9], [1.36, 8.22, 15.25], [0.0, 4.92, 15.98], [1.36, 6.54, 16.71], [0.0, 9.0, 18.06], [1.36, 7.38, 18.79], [0.0, 5.76, 19.53], [1.36, 8.22, 20.87], [0.0, 4.92, 21.6], [1.36, 6.54, 22.34], [0.0, 8.99, 23.63], [1.36, 7.36, 24.37], [0.01, 5.78, 25.1], [1.35, 8.24, 26.37], [0.01, 4.98, 27.15], [1.31, 4.7, 28.84], [0.0, 13.94, 6.85], [1.35, 12.38, 7.68], [0.0, 10.74, 8.29], [1.36, 13.15, 9.66], [0.0, 9.84, 10.38], [1.36, 11.44, 11.11], [0.0, 13.91, 12.44], [1.36, 12.3, 13.17], [0.0, 10.68, 13.9], [1.36, 13.14, 15.25], [0.0, 9.84, 15.98], [1.36, 11.46, 16.71], [0.0, 13.91, 18.06], [1.36, 12.3, 18.79], [0.0, 10.68, 19.53], [1.36, 13.14, 20.87], [0.0, 9.84, 21.6], [1.36, 11.46, 22.34], [0.0, 13.91, 23.7], [1.34, 12.29, 24.45], [0.0, 10.66, 25.1], [1.28, 13.15, 26.68], [0.01, 9.8, 27.07], [1.31, 11.32, 28.05], [2.71, 4.11, 6.85], [4.07, 2.54, 7.68], [2.71, 0.9, 8.29], [4.07, 3.31, 9.66], [2.71, 0.01, 10.38], [4.07, 1.61, 11.11], [2.71, 4.08, 12.44], [4.07, 2.46, 13.17], [2.71, 0.84, 13.9], [4.07, 3.3, 15.25], [2.71, 0.0, 15.98], [4.07, 1.62, 16.71], [2.71, 4.08, 18.06], [4.07, 2.46, 18.79], [2.71, 0.84, 19.53], [4.07, 3.3, 20.87], [2.71, 0.0, 21.6], [4.07, 1.62, 22.34], [2.73, 4.08, 23.66], [4.07, 2.45, 24.46], [2.71, 0.83, 25.14], [4.16, 3.38, 26.58], [2.66, 14.74, 27.18], [3.89, 0.77, 28.78], [2.71, 9.02, 6.85], [4.07, 7.46, 7.68], [2.71, 5.82, 8.29], [4.07, 8.23, 9.66], [2.71, 4.92, 10.38], [4.07, 6.52, 11.11], [2.71, 9.0, 12.44], [4.07, 7.38, 13.17], [2.71, 5.76, 13.9], [4.07, 8.22, 15.25], [2.71, 4.92, 15.98], [4.07, 6.54, 16.71], [2.71, 9.0, 18.06], [4.07, 7.38, 18.79], [2.71, 5.76, 19.53], [4.07, 8.22, 20.87], [2.71, 4.92, 21.6], [4.07, 6.54, 22.34], [2.71, 8.99, 23.63], [4.06, 7.38, 24.36], [2.73, 5.78, 25.13], [4.04, 8.29, 26.34], [2.78, 4.94, 27.2], [4.1, 6.7, 27.76], [2.71, 13.94, 6.85], [4.07, 12.38, 7.68], [2.71, 10.74, 8.29], [4.07, 13.15, 9.66], [2.71, 9.84, 10.38], [4.07, 11.44, 11.11], [2.71, 13.91, 12.44], [4.07, 12.3, 13.17], [2.71, 10.68, 13.9], [4.07, 13.14, 15.25], [2.71, 9.84, 15.98], [4.07, 11.46, 16.71], [2.71, 13.91, 18.06], [4.07, 12.3, 18.79], [2.71, 10.68, 19.53], [4.07, 13.14, 20.87], [2.71, 9.84, 21.6], [4.07, 11.46, 22.34], [2.7, 13.9, 23.68], [4.06, 12.3, 24.44], [2.69, 10.67, 25.1], [4.06, 13.21, 26.51], [2.66, 9.81, 27.08], [4.05, 11.27, 27.84], [3.98, 8.16, 41.15], [1.27, 4.99, 41.15], [3.99, 5.58, 40.15], [1.28, 7.56, 40.15], [2.63, 10.26, 39.95], [5.34, 10.26, 39.95], [1.27, 4.73, 38.68], [3.99, 8.41, 38.68], [1.27, 9.35, 37.47], [3.98, 11.16, 37.47], [5.34, 6.57, 37.41], [2.63, 6.57, 37.41], [3.98, 8.42, 36.12], [1.27, 4.73, 36.12], [3.98, 5.67, 34.83], [1.27, 7.48, 34.82], [2.63, 10.26, 34.82], [5.34, 10.26, 34.83], [1.28, 4.72, 33.57], [3.94, 8.46, 33.41], [1.28, 9.23, 32.08], [4.0, 11.07, 32.31], [5.3, 6.54, 32.29], [2.58, 6.55, 32.21], [4.01, 8.33, 30.77], [1.2, 4.71, 31.02], [4.01, 5.43, 29.94], [1.32, 7.66, 29.09], [2.69, 10.32, 29.68], [5.32, 10.32, 29.67], [3.98, 0.78, 41.15], [1.27, 12.37, 41.15], [3.99, 12.95, 40.15], [1.28, 0.18, 40.15], [2.63, 2.88, 39.95], [5.34, 2.88, 39.95], [1.27, 12.11, 38.68], [3.99, 1.03, 38.68], [1.27, 1.97, 37.47], [3.98, 3.79, 37.47], [5.34, 13.95, 37.41], [2.63, 13.95, 37.41], [3.98, 1.04, 36.12], [1.27, 12.11, 36.12], [3.98, 13.05, 34.83], [1.27, 0.1, 34.82], [2.63, 2.89, 34.82], [5.34, 2.88, 34.83], [1.3, 12.03, 33.41], [3.99, 1.03, 33.56], [1.3, 2.02, 32.27], [3.99, 3.71, 32.43], [5.35, 13.96, 32.28], [2.65, 13.98, 32.25], [4.06, 1.12, 30.98], [1.28, 12.21, 30.83], [3.97, 13.03, 29.84], [1.23, 0.1, 29.82], [2.45, 2.81, 29.48], [5.09, 2.7, 28.69]], "relaxed_positions_A": [[0.0, 4.11, 6.85], [1.35, 2.54, 7.68], [0.0, 0.9, 8.29], [1.36, 3.31, 9.66], [0.0, 0.01, 10.38], [1.36, 1.61, 11.11], [0.0, 4.08, 12.44], [1.36, 2.46, 13.17], [0.0, 0.84, 13.9], [1.36, 3.3, 15.25], [0.0, 0.0, 15.98], [1.36, 1.62, 16.71], [0.0, 4.08, 18.06], [1.36, 2.46, 18.79], [0.0, 0.84, 19.53], [1.36, 3.3, 20.87], [0.0, 0.0, 21.6], [1.36, 1.62, 22.34], [5.4, 4.07, 23.66], [1.36, 2.49, 24.37], [0.01, 0.85, 25.2], [1.43, 3.46, 26.3], [5.38, 0.08, 27.3], [1.45, 1.8, 27.68], [0.0, 9.02, 6.85], [1.35, 7.46, 7.68], [0.0, 5.82, 8.29], [1.36, 8.23, 9.66], [0.0, 4.92, 10.38], [1.36, 6.52, 11.11], [0.0, 9.0, 12.44], [1.36, 7.38, 13.17], [0.0, 5.76, 13.9], [1.36, 8.22, 15.25], [0.0, 4.92, 15.98], [1.36, 6.54, 16.71], [0.0, 9.0, 18.06], [1.36, 7.38, 18.79], [0.0, 5.76, 19.53], [1.36, 8.22, 20.87], [0.0, 4.92, 21.6], [1.36, 6.54, 22.34], [0.01, 8.98, 23.65], [1.36, 7.34, 24.4], [-0.0, 5.77, 25.11], [1.35, 8.14, 26.51], [0.01, 4.96, 27.15], [1.29, 4.7, 28.87], [0.0, 13.94, 6.85], [1.35, 12.38, 7.68], [0.0, 10.74, 8.29], [1.36, 13.15, 9.66], [0.0, 9.84, 10.38], [1.36, 11.44, 11.11], [0.0, 13.91, 12.44], [1.36, 12.3, 13.17], [0.0, 10.68, 13.9], [1.36, 13.14, 15.25], [0.0, 9.84, 15.98], [1.36, 11.46, 16.71], [0.0, 13.91, 18.06], [1.36, 12.3, 18.79], [0.0, 10.68, 19.53], [1.36, 13.14, 20.87], [0.0, 9.84, 21.6], [1.36, 11.46, 22.34], [-0.0, 13.91, 23.71], [1.34, 12.29, 24.45], [0.0, 10.66, 25.12], [1.29, 13.15, 26.68], [-0.0, 9.78, 27.06], [1.31, 11.29, 28.0], [2.71, 4.11, 6.85], [4.07, 2.54, 7.68], [2.71, 0.9, 8.29], [4.07, 3.31, 9.66], [2.71, 0.01, 10.38], [4.07, 1.61, 11.11], [2.71, 4.08, 12.44], [4.07, 2.46, 13.17], [2.71, 0.84, 13.9], [4.07, 3.3, 15.25], [2.71, 0.0, 15.98], [4.07, 1.62, 16.71], [2.71, 4.08, 18.06], [4.07, 2.46, 18.79], [2.71, 0.84, 19.53], [4.07, 3.3, 20.87], [2.71, 0.0, 21.6], [4.07, 1.62, 22.34], [2.74, 4.07, 23.67], [4.08, 2.43, 24.46], [2.69, 0.82, 25.18], [4.16, 3.38, 26.61], [2.65, 14.74, 27.23], [3.9, 0.82, 28.82], [2.71, 9.02, 6.85], [4.07, 7.46, 7.68], [2.71, 5.82, 8.29], [4.07, 8.23, 9.66], [2.71, 4.92, 10.38], [4.07, 6.52, 11.11], [2.71, 9.0, 12.44], [4.07, 7.38, 13.17], [2.71, 5.76, 13.9], [4.07, 8.22, 15.25], [2.71, 4.92, 15.98], [4.07, 6.54, 16.71], [2.71, 9.0, 18.06], [4.07, 7.38, 18.79], [2.71, 5.76, 19.53], [4.07, 8.22, 20.87], [2.71, 4.92, 21.6], [4.07, 6.54, 22.34], [2.7, 8.98, 23.65], [4.06, 7.38, 24.36], [2.73, 5.77, 25.15], [4.05, 8.26, 26.35], [2.78, 4.92, 27.21], [4.1, 6.67, 27.78], [2.71, 13.94, 6.85], [4.07, 12.38, 7.68], [2.71, 10.74, 8.29], [4.07, 13.15, 9.66], [2.71, 9.84, 10.38], [4.07, 11.44, 11.11], [2.71, 13.91, 12.44], [4.07, 12.3, 13.17], [2.71, 10.68, 13.9], [4.07, 13.14, 15.25], [2.71, 9.84, 15.98], [4.07, 11.46, 16.71], [2.71, 13.91, 18.06], [4.07, 12.3, 18.79], [2.71, 10.68, 19.53], [4.07, 13.14, 20.87], [2.71, 9.84, 21.6], [4.07, 11.46, 22.34], [2.7, 13.9, 23.7], [4.06, 12.28, 24.45], [2.68, 10.67, 25.12], [4.05, 13.18, 26.61], [2.67, 9.8, 27.06], [4.05, 11.18, 27.95], [3.99, 8.26, 41.2], [1.28, 5.09, 41.2], [3.99, 5.68, 40.2], [1.29, 7.66, 40.2], [2.63, 10.36, 40.0], [5.35, 10.36, 40.0], [1.28, 4.83, 38.73], [4.0, 8.51, 38.73], [1.28, 9.45, 37.52], [3.99, 11.27, 37.52], [5.35, 6.68, 37.45], [2.63, 6.68, 37.46], [3.99, 8.52, 36.17], [1.28, 4.83, 36.17], [3.99, 5.77, 34.87], [1.28, 7.58, 34.87], [2.63, 10.37, 34.87], [5.34, 10.36, 34.87], [1.27, 4.83, 33.61], [3.95, 8.54, 33.51], [1.28, 9.35, 32.17], [3.99, 11.18, 32.35], [5.31, 6.66, 32.31], [2.6, 6.66, 32.27], [3.99, 8.48, 30.89], [1.22, 4.81, 31.07], [3.98, 5.48, 29.99], [1.25, 7.61, 29.25], [2.66, 10.46, 29.72], [5.38, 10.44, 29.73], [3.99, 0.88, 41.2], [1.28, 12.47, 41.2], [3.99, 13.06, 40.2], [1.29, 0.29, 40.2], [2.63, 2.98, 40.0], [5.35, 2.99, 40.0], [1.28, 12.21, 38.73], [4.0, 1.13, 38.73], [1.28, 2.08, 37.52], [3.99, 3.89, 37.52], [5.35, 14.05, 37.45], [2.63, 14.05, 37.46], [3.99, 1.14, 36.17], [1.28, 12.21, 36.17], [3.99, 13.15, 34.87], [1.28, 0.2, 34.87], [2.63, 2.99, 34.87], [5.34, 2.99, 34.87], [1.3, 12.17, 33.55], [4.0, 1.14, 33.61], [1.32, 2.12, 32.29], [4.01, 3.77, 32.47], [5.35, 14.05, 32.35], [2.64, 14.08, 32.33], [4.04, 1.18, 31.04], [1.28, 12.28, 30.98], [3.95, 13.11, 29.84], [1.2, 0.16, 29.87], [2.4, 2.81, 29.56], [5.04, 2.83, 28.82]], "largest_force_eV_per_A": 0.062}, "notes_on_the_results": {"warnings": ["Alone, the slab of FeP₂ has states deep in its gap, as a face that isn't fully reconstructed does. Its bare levels, the dipole and the work may therefore be far from a real surface's, and so may the line-up where the crystals hardly bond.", "The Fermi level has reached r²SCAN's own conduction band, whose carriers hold it back, so the barriers are less sure. The edges are read just behind the relaxed atoms.", "The joined cell has rearranged, moving an atom of P in FeP₂ by 2.1 Å, and another search could end elsewhere."]}, "run_times": ["structure search with the learned potential PET-MAD and D3 (204 atoms): 524 s on 16 vCPUs (AMD EPYC).", "r²SCAN+rVV10 potentials and edges of a bulk crystal in our DFT code (6 atoms): 7 s on 16 vCPUs (AMD EPYC).", "HSE06 band edges of a bulk crystal in our DFT code (6 atoms): 6 s on 16 vCPUs (AMD EPYC).", "r²SCAN+rVV10 relaxation of a slab in our DFT code, 9 runs (60 to 204 atoms): 442 to 8,601 s each on 16 vCPUs (Intel Xeon).", "r²SCAN+rVV10 single point of a slab in our DFT code, 6 runs (60 to 204 atoms): 217 to 9,534 s each on 16 vCPUs (Intel Xeon).", "r²SCAN+rVV10 relaxation of a slab in our DFT code (144 atoms): 579 s on 16 vCPUs (Intel Xeon).", "r²SCAN+rVV10 single point of a slab in our DFT code (144 atoms): 228 s on 16 vCPUs (Intel Xeon)."]}